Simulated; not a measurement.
{"material": "perovskite SrHfO₃ with 6 Sn for Hf in 8 formula units, with its cations in a quasi-random order, stress-free", "wanted": "its energy against competing phases", "series": ["perovskite SrMO₃ with 6 Sn for M in 8 formula units, with its cations in a quasi-random order, stress-free: M changes", "perovskite SrHfO₃ with n times 1 Sn for Hf, with its cations in a quasi-random order, stress-free: the share changes", "perovskite AHfO₃ with 6 Sn for Hf in 8 formula units, with its cations in a quasi-random order, stress-free: A changes"], "method": "Plane-wave PAW DFT in VASP 6.6.1 (a patched build, r10), at 0 K and without spin, in a neutral periodic cell, Sr₈Hf₂Sn₆O₂₄. It has a cutoff of 600 eV, mostly the GW potentials, a correction for Pulay stress, and 8 k-points, moved a quarter of a step off Γ. Its cations' order is the one in that cell whose pair correlations are nearest to a random alloy's. The learned potential PET-MAD searched for distortions from 34 shaken starts, and PBEsol relaxed its lowest minimum. As the cell repeats, its remaining Hf atoms form endless rows of sites under 4 Å apart. Each functional relaxed the atoms and the lattice itself, and went on downhill wherever a vibration at Γ was unstable, alone or with a strain, whose stiffness was taken from the learned potential. So only distortions with this cell's period were tried. Each other phase has its own search and relaxations, in a cell and on a k-mesh of its own. HSE06's energies are for the r²SCAN+rVV10 structures, as PBEsol's on a fine k-mesh plus the hybrid's change from it on a coarse one.", "definitions": "A formula unit is that of the undoped host, SrHfO₃, with its share of any added or missing atoms. Energies have no zero-point or thermal part, and no surfaces. A cell's framework is the bonds of the cations on Hf's sites, up to 1.3 times each one's mean length. The cell counts as its phase while it keeps most of the ideal framework's bonds, gains few others, and keeps roughly its shape, so it may be tilted, distorted, or rebuilt around a dopant. Coordinations are Hoppe's effective ones. Other compounds of these elements, which weren't tried, may lie lower.", "known_errors": ["These energies have no check against measurements for such oxides.", "In four cases, finer k-meshes moved these energies by up to 1.5 meV per formula unit (6% of that difference), and HSE06's by up to 4 meV (1% of that one).", "A doped cell is one arrangement, and not an average over them. So the arrangement, and the cell's shape, can decide the sign of a change, and of a trend with the share.", "The learned potential slightly favours polar forms. Of the first 135 cells that were searched again from another seed, two ended lower, by 1 and 4 meV per formula unit. "], "a_formula_unit_could_split_into": {"perovskite SrHfO₃": 0.25, "perovskite SrSnO₃": 0.75}, "its energy over the compounds into which it could split, in meV per formula unit": {"r²SCAN+rVV10": -25.0, "PBEsol": -25.9, "LDA": -27.2, "HSE06": -22.7, "methods_agree_on_the_sign": "yes"}, "each_phase_in_r²SCAN+rVV10": {"perovskite": {"space_group": "P-1", "a_b_c_A": [4.047, 4.041, 4.054], "volume_per_formula_unit_A3": 66.3, "mean_bond_A_and_coordination": {"Sr": [2.683, 8.4], "Sn": [2.058, 6.0], "Hf": [2.067, 6.0]}, "framework's_bonds": {"ideal": 48, "lost": 0, "new": 0}, "largest_shift_from_an_ideal_site_A": 0.4, "HSE06_gap_eV": 4.33}, "perovskite SrHfO₃": {"space_group": "Pnma", "a_b_c_A": [4.078, 4.078, 4.071], "volume_per_formula_unit_A3": 67.69, "mean_bond_A_and_coordination": {"Sr": [2.687, 8.2], "Hf": [2.078, 6.0]}, "framework's_bonds": {"ideal": 24, "lost": 0, "new": 0}, "largest_shift_from_an_ideal_site_A": 0.41, "HSE06_gap_eV": 5.86}, "perovskite SrSnO₃": {"space_group": "Pnma", "a_b_c_A": [4.039, 4.039, 4.034], "volume_per_formula_unit_A3": 65.81, "mean_bond_A_and_coordination": {"Sr": [2.672, 8.4], "Sn": [2.057, 6.0]}, "framework's_bonds": {"ideal": 24, "lost": 0, "new": 0}, "largest_shift_from_an_ideal_site_A": 0.4, "HSE06_gap_eV": 3.63}}, "run_times": ["a search with the learned potential PET-MAD, 3 runs (20 to 40 atoms): 61 to 91 s each on 16 vCPUs (AMD EPYC, Intel Xeon).", "PBEsol relaxation in VASP, 2 runs (40 atoms): 217 to 555 s each on 32 vCPUs (AMD EPYC, Intel Xeon).", "PBEsol forces on displaced atoms in VASP, 8 runs (40 atoms): 1,140 to 2,309 s each on 32 vCPUs (AMD EPYC, Intel Xeon).", "r²SCAN+rVV10 relaxation in VASP (40 atoms): 1,314 s on 32 vCPUs (AMD EPYC).", "PBEsol permittivity and Born charges by perturbation theory in VASP, 2 runs (40 atoms): 2,076 to 5,159 s each on 32 vCPUs (AMD EPYC, Intel Xeon).", "r²SCAN+rVV10 forces on displaced atoms in VASP, 7 runs (40 atoms): 893 to 1,467 s each on 32 vCPUs (AMD EPYC, Intel Xeon).", "r²SCAN+rVV10 relaxation under constant forces in VASP (40 atoms): 1,338 s on 32 vCPUs (AMD EPYC).", "r²SCAN+rVV10 levels on a fine mesh in VASP (40 atoms): 707 s on 32 vCPUs (Intel Xeon).", "PBEsol relaxation under constant forces in VASP (40 atoms): 345 s on 32 vCPUs (AMD EPYC).", "PBEsol levels on a fine mesh in VASP, 2 runs (40 atoms): 527 to 850 s each on 32 vCPUs (AMD EPYC, Intel Xeon).", "LDA relaxation in VASP (40 atoms): 673 s on 32 vCPUs (AMD EPYC).", "LDA forces on displaced atoms in VASP, 4 runs (40 atoms): 252 to 1,043 s each on 32 vCPUs (AMD EPYC, Intel Xeon).", "LDA permittivity and Born charges by perturbation theory in VASP (40 atoms): 1,589 s on 32 vCPUs (AMD EPYC).", "LDA relaxation under constant forces in VASP (40 atoms): 229 s on 32 vCPUs (Intel Xeon).", "LDA levels on a fine mesh in VASP (40 atoms): 432 s on 32 vCPUs (Intel Xeon).", "HSE06 single point in VASP, 3 runs (20 to 40 atoms): 683 to 1,248 s each on 32 vCPUs (AMD EPYC, Intel Xeon).", "dielectric-dependent hybrid single point in VASP (40 atoms): 1,403 s on 32 vCPUs (Intel Xeon).", "PBEsol relaxation in VASP, 4 runs (20 atoms): 121 to 254 s each on 16 vCPUs (AMD EPYC, Intel Xeon).", "PBEsol forces on displaced atoms in VASP, 4 runs (20 atoms): 451 to 1,072 s each on 16 vCPUs (AMD EPYC, Intel Xeon).", "r²SCAN+rVV10 relaxation in VASP, 2 runs (20 atoms): 648 to 967 s each on 16 vCPUs (AMD EPYC).", "PBEsol permittivity and Born charges by perturbation theory in VASP, 2 runs (20 atoms): 544 to 2,349 s each on 16 vCPUs (AMD EPYC).", "r²SCAN+rVV10 forces on displaced atoms in VASP, 5 runs (20 atoms): 690 to 982 s each on 16 vCPUs (AMD EPYC).", "LDA relaxation in VASP, 2 runs (20 atoms): 261 to 301 s each on 16 vCPUs (AMD EPYC).", "LDA forces on displaced atoms in VASP, 5 runs (20 atoms): 120 to 669 s each on 16 vCPUs (AMD EPYC).", "PBEsol levels on a fine mesh in VASP, 2 runs (20 atoms): 229 to 277 s each on 16 vCPUs (AMD EPYC)."]}